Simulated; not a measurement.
{"material": "amorphous Si₆₄Sr₂₉Ti₇ oxynitride with 30% N", "family": "silicate, aluminate and oxynitride glasses", "design": {"Al": 0, "Mg": 0, "Sr": 29, "La": 0, "Y": 0, "Sc": 0, "Ta": 0, "Ti": 7, "nitrogen": 30}, "nominal_atomic_percent": {"Si": 25.73, "Sr": 11.66, "Ti": 2.81, "O": 41.85, "N": 17.94}, "method": "One small cell of this glass, which a learned potential quenched from the melt. r²SCAN in the DFT code relaxed the atoms without spin, in a cell whose volume the potential had set, and HSE06 was run on the result. A gap lies between a cell's highest filled and lowest empty levels at Γ, so tail and defect states count. The formation energy is from the elements' crystals and O₂ and N₂ molecules, with no correction. The quench is many orders of magnitude faster than any real melt's, and the glass has no hydrogen or pores, so a deposited film may be denser or lighter. This composition may crystallise, unmix or lose nitrogen when it is really melted.", "check_against_measurements": "None of these values has been checked against measurements.", "atoms_in_the_cell": {"N": 14, "O": 32, "Si": 20, "Sr": 9, "Ti": 2}, "shows_crystalline_order": false, "formation_energy_ev_per_atom": -2.454, "r2scan_gap_ev": 2.395, "hse06_gap_ev": 3.525, "relaxation": {"converged": true, "steps": 7, "energy_change_ev": -0.109, "largest_force_left_ev_per_angstrom": 0.043}, "structure_from_the_learned_potential": {"cubic_cell_side_angstrom": 10.296, "positions_angstrom": {"N": [[2.334, 7.08, 5.556], [8.889, 0.276, 1.788], [1.059, 0.23, 3.069], [4.143, 0.976, 3.275], [8.001, 5.176, 1.787], [6.222, 9.639, 1.851], [1.911, 1.917, 5.022], [1.601, 4.327, 5.574], [3.392, 2.895, 7.242], [9.472, 2.976, 4.45], [7.652, 2.395, 6.499], [4.399, 3.911, 9.46], [0.925, 9.454, 0.501], [8.263, 3.963, 8.803]], "O": [[3.145, 5.391, 2.938], [4.111, 7.765, 3.586], [2.728, 9.614, 4.91], [2.728, 5.464, 7.831], [2.39, 1.108, 9.58], [8.615, 1.348, 8.804], [0.415, 6.34, 7.268], [6.601, 5.883, 9.876], [4.702, 8.494, 6.12], [5.551, 6.464, 1.949], [1.659, 3.653, 9.409], [4.392, 3.149, 4.859], [6.372, 9.715, 7.692], [5.695, 3.936, 1.442], [0.279, 6.211, 1.763], [7.096, 9.154, 5.148], [10.274, 2.618, 7.111], [7.858, 6.483, 7.616], [3.687, 9.903, 0.991], [0.518, 1.988, 0.966], [3.284, 7.193, 0.996], [9.164, 6.405, 9.923], [9.298, 9.051, 7.405], [2.951, 8.933, 8.978], [5.273, 1.636, 0.771], [2.998, 2.862, 1.218], [6.741, 2.161, 4.008], [9.357, 7.413, 4.926], [8.427, 7.857, 1.872], [7.173, 4.656, 5.056], [7.733, 9.11, 9.986], [5.201, 0.76, 5.741]], "Si": [[2.434, 9.831, 10.227], [6.468, 5.343, 1.173], [5.926, 9.607, 6.112], [4.907, 0.354, 1.8], [0.277, 0.31, 1.566], [2.941, 3.164, 5.681], [3.915, 6.629, 2.347], [1.85, 2.392, 0.12], [2.434, 0.64, 3.907], [3.053, 3.952, 8.483], [8.71, 2.689, 7.764], [1.791, 5.828, 6.47], [4.547, 3.119, 0.593], [8.043, 5.598, 9.001], [7.832, 3.19, 5.004], [0.45, 2.949, 5.557], [3.483, 8.124, 5.07], [9.04, 6.392, 1.307], [5.184, 1.768, 4.409], [7.795, 9.372, 1.354]], "Sr": [[5.866, 4.023, 7.243], [0.989, 7.896, 3.344], [8.011, 2.527, 0.846], [1.42, 6.918, 9.74], [1.18, 4.155, 2.798], [2.981, 0.4, 7.227], [5.195, 8.182, 9.988], [8.819, 0.37, 4.319], [7.086, 6.865, 4.01]], "Ti": [[9.279, 7.334, 6.684], [8.077, 9.937, 8.412]]}}, "structure_relaxed_by_dft": {"cubic_cell_side_angstrom": 10.296, "positions_angstrom": {"N": [[2.38, 7.082, 5.586], [8.885, 0.275, 1.829], [1.08, 0.209, 3.059], [4.149, 0.985, 3.263], [7.987, 5.178, 1.804], [6.202, 9.61, 1.802], [1.922, 1.927, 5.015], [1.621, 4.333, 5.58], [3.392, 2.897, 7.24], [9.479, 2.999, 4.442], [7.656, 2.391, 6.48], [4.393, 3.934, 9.466], [0.91, 9.431, 0.516], [8.238, 3.946, 8.793]], "O": [[3.123, 5.392, 2.96], [4.106, 7.768, 3.596], [2.729, 9.615, 4.91], [2.73, 5.465, 7.849], [2.377, 1.091, 9.583], [8.64, 1.341, 8.794], [0.413, 6.31, 7.254], [6.594, 5.865, 9.88], [4.731, 8.518, 6.12], [5.524, 6.451, 1.94], [1.654, 3.633, 9.405], [4.403, 3.161, 4.856], [6.408, 9.754, 7.666], [5.691, 3.924, 1.446], [0.26, 6.201, 1.77], [7.102, 9.178, 5.114], [10.272, 2.628, 7.095], [7.853, 6.451, 7.601], [3.661, 9.909, 1.007], [0.517, 1.975, 0.97], [3.231, 7.219, 1.046], [9.149, 6.409, 9.919], [9.313, 9.07, 7.38], [2.954, 8.929, 8.997], [5.263, 1.636, 0.753], [2.984, 2.858, 1.22], [6.753, 2.179, 3.986], [9.355, 7.421, 4.972], [8.416, 7.855, 1.854], [7.158, 4.672, 5.043], [7.755, 9.123, 9.985], [5.208, 0.774, 5.72]], "Si": [[2.418, 9.82, 10.238], [6.455, 5.333, 1.179], [5.952, 9.636, 6.089], [4.895, 0.352, 1.786], [0.271, 0.3, 1.57], [2.952, 3.166, 5.669], [3.9, 6.622, 2.371], [1.844, 2.38, 0.118], [2.442, 0.644, 3.907], [3.047, 3.947, 8.492], [8.711, 2.681, 7.751], [1.813, 5.833, 6.482], [4.536, 3.124, 0.587], [8.034, 5.583, 9.0], [7.833, 3.213, 4.995], [0.455, 2.966, 5.549], [3.506, 8.141, 5.085], [9.027, 6.386, 1.297], [5.199, 1.789, 4.389], [7.797, 9.371, 1.363]], "Sr": [[5.872, 4.016, 7.22], [1.047, 7.886, 3.289], [7.975, 2.519, 0.874], [1.399, 6.937, 9.756], [1.2, 4.121, 2.785], [2.971, 0.403, 7.24], [5.156, 8.149, 10.02], [8.872, 0.379, 4.394], [7.08, 6.869, 3.986]], "Ti": [[9.281, 7.322, 6.705], [8.101, 9.937, 8.424]]}}, "run_times": ["a learned potential's quench at 7 K/ps in LAMMPS, 4 melts to a run, 4 runs (400 to 403 atoms): 4,733 to 5,326 s each on 4 vCPUs (AMD EPYC).", "a learned potential's quench of 6 small cells in LAMMPS (77 atoms): 280 s on 4 vCPUs (AMD EPYC).", "r²SCAN relaxation, 6 runs (77 to 80 atoms): 35 to 55 s each on 16 vCPUs (AMD EPYC).", "r²SCAN single point, 6 runs (77 to 80 atoms): 7 to 14 s each on 16 vCPUs (AMD EPYC).", "HSE06 single point, 6 runs (77 to 80 atoms): 15 to 23 s each on 16 vCPUs (AMD EPYC, Intel Xeon)."]}